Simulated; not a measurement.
{"formula": "Ti(AsO4)F", "space_group": "C2/c", "property": "phonon spectrum", "method": {"name": "harmonic phonons by finite displacements in r²SCAN", "program": "The DFT code for the forces and phonopy 4.13 for the dynamical matrices, with our own scripts for the force constants, their interpolation and the sums", "known_error": "In our tests of r²SCAN on insulators without moments, the highest optical frequency at Γ, without any longitudinal shift, was typically 1.3% from the measured one (91 crystals) and the entropy at 298 K 1.2% (62), with nine in ten within about 6 and 4%, but one soft polar mode was 30% too low. Those tests had phonopy's usual interpolation, and not this one, which hasn't been tested against measurement. It's least sure for the softest sound waves, which it can make too stiff or too soft, and so for the displacements, above all in layers, chains or molecules."}, "notes": ["The force constants are from frozen waves at 6 distinct wavevectors, on a superlattice that is at least 10 Å across. One further wave was calculated apart, and the interpolation doesn't use it.", "The LO–TO splitting is from Born charges and ε∞ found by perturbation theory with r²SCAN.", "The optical frequencies at Γ are without the shift of the longitudinal modes.", "The sums over the modes are given whether or not the crystal survives to each temperature, and leave out anharmonicity and thermal expansion.", "An instability between the calculated wavevectors could be missed, as could a weak one to a uniform strain.", "The Debye temperature is that of a Debye spectrum with the same mean frequency, and can lie far from the usual one, which rests on the sound waves.", "Wavevectors q are in the reciprocal axes of the conventional cell.", "The remaining notes are on the crystal's structure and ground state.", "In a wide-gap oxide of Ti, V, Nb, Ta, Mo or W, the gap in r²SCAN is typically 0 to 15% below the measured edge of absorption, by our tests."], "values": {"has_imaginary_modes": false, "highest_frequency_cm-1": 992, "optical_frequencies_at_gamma_cm-1": [84, 103, 125, 157, 175, 176, 184, 191, 198, 222, 237, 238, 243, 257, 299, 302, 303, 321, 355, 364, 373, 394, 398, 423, 447, 449, 469, 471, 489, 499, 515, 761, 773, 796, 812, 813, 929, 952, 956], "highest_longitudinal_frequency_at_gamma_cm-1": 990, "frequencies_at_zone_boundary_cm-1": {"q = (1/2, 1/2, 1/2)": [45, 73, 94, 97, 104, 134, 155, 158, 172, 181, 201, 213, 222, 242, 244, 262, 262, 269, 292, 318, 335, 357, 362, 373, 405, 418, 428, 436, 437, 470, 471, 505, 529, 539, 764, 781, 796, 812, 889, 950, 959, 986], "q = (1, 0, 0)": [57, 75, 104, 107, 108, 150, 153, 159, 166, 198, 217, 232, 232, 236, 244, 258, 264, 265, 293, 321, 323, 351, 355, 360, 403, 437, 439, 451, 469, 469, 473, 497, 500, 532, 763, 794, 796, 814, 927, 928, 954, 972], "q = (1/2, 1/2, 0)": [62, 82, 108, 121, 131, 141, 149, 168, 180, 188, 195, 197, 231, 240, 265, 282, 289, 304, 306, 326, 332, 336, 343, 368, 392, 397, 413, 414, 466, 471, 487, 505, 528, 551, 767, 789, 805, 813, 890, 934, 961, 979], "q = (1, 0, 1/2)": [71, 71, 127, 127, 157, 157, 164, 164, 178, 178, 221, 221, 227, 227, 271, 271, 279, 279, 309, 309, 340, 340, 357, 357, 393, 393, 435, 435, 471, 471, 487, 487, 528, 528, 781, 781, 802, 802, 926, 926, 966, 966], "q = (0, 0, 1/2)": [74, 74, 106, 106, 137, 137, 144, 144, 161, 161, 201, 201, 224, 224, 278, 278, 305, 305, 321, 321, 347, 347, 366, 366, 388, 388, 417, 417, 456, 456, 515, 515, 529, 529, 771, 771, 812, 812, 927, 927, 959, 959]}, "dispersion_cm-1": {"(ζ, 0, 0)": {"ζ = 0": [0, 0, 0, 84, 111, 125, 157, 175, 176, 188, 191, 198, 222, 238, 240, 257, 299, 301, 303, 321, 352, 355, 364, 373, 394, 423, 431, 447, 469, 471, 473, 499, 515, 534, 773, 792, 812, 813, 926, 929, 952, 956], "ζ = 1/2*": [77, 88, 101, 127, 135, 147, 151, 157, 186, 187, 207, 212, 219, 236, 256, 272, 292, 306, 319, 327, 334, 336, 361, 372, 383, 402, 419, 423, 455, 456, 482, 513, 526, 538, 779, 792, 803, 810, 915, 924, 964, 964], "ζ = 1": [57, 75, 104, 107, 108, 150, 153, 159, 166, 198, 217, 232, 232, 236, 244, 258, 264, 265, 293, 321, 323, 351, 355, 360, 403, 437, 439, 451, 469, 469, 473, 497, 500, 532, 763, 794, 796, 814, 927, 928, 954, 972]}, "(0, ζ, 0)": {"ζ = 0": [0, 0, 0, 84, 103, 125, 160, 175, 176, 184, 191, 204, 222, 237, 243, 257, 266, 299, 302, 321, 324, 355, 365, 373, 394, 398, 446, 449, 469, 471, 489, 499, 500, 538, 761, 796, 812, 813, 899, 952, 956, 980], "ζ = 1/2*": [59, 68, 70, 92, 121, 141, 153, 169, 188, 194, 200, 205, 213, 234, 253, 255, 270, 289, 303, 307, 332, 352, 354, 364, 400, 411, 429, 433, 464, 478, 497, 503, 516, 525, 769, 796, 803, 812, 895, 947, 952, 973], "ζ = 1": [57, 75, 104, 107, 108, 150, 153, 159, 166, 198, 217, 232, 232, 236, 244, 258, 264, 265, 293, 321, 323, 351, 355, 360, 403, 437, 439, 451, 469, 469, 473, 497, 500, 532, 763, 794, 796, 814, 927, 928, 954, 972]}, "(0, 0, ζ)": {"ζ = 0": [0, 0, 0, 84, 113, 125, 157, 175, 176, 188, 191, 198, 222, 238, 242, 257, 288, 299, 303, 321, 347, 355, 364, 373, 394, 423, 428, 447, 469, 471, 485, 499, 515, 547, 768, 773, 812, 813, 929, 932, 952, 956], "ζ = 1/4*": [41, 55, 74, 99, 125, 129, 153, 160, 169, 175, 196, 201, 219, 233, 261, 270, 291, 295, 307, 327, 352, 354, 360, 373, 396, 406, 423, 427, 457, 464, 503, 510, 519, 542, 769, 772, 812, 813, 927, 930, 956, 958], "ζ = 1/2": [74, 74, 106, 106, 137, 137, 144, 144, 161, 161, 201, 201, 224, 224, 278, 278, 305, 305, 321, 321, 347, 347, 366, 366, 388, 388, 417, 417, 456, 456, 515, 515, 529, 529, 771, 771, 812, 812, 927, 927, 959, 959]}}, "density_of_states": {"bin_width_cm-1": 50, "percent_of_modes": [1, 6, 8, 10, 9, 10, 7, 9, 8, 7, 6, 0, 0, 0, 0, 5, 4, 1, 3, 5]}, "mean_frequency_cm-1": 401, "mean_frequency_by_element_cm-1": {"Ti": 321, "As": 328, "O": 464, "F": 305}, "debye_temperature_of_the_mean_frequency_K": 770, "widest_gap_cm-1": 203, "branch_groups": [{"branches": 34, "range_cm-1": [0, 558], "kinetic_energy_percent": {"O": 50, "F": 17, "Ti": 17, "As": 15}}, {"branches": 4, "range_cm-1": [761, 814], "kinetic_energy_percent": {"O": 84, "As": 16}}, {"branches": 4, "range_cm-1": [877, 992], "kinetic_energy_percent": {"O": 90}}], "zero_point_energy_meV_per_atom": 74.6, "vibrational_free_energy_meV_per_atom": {"50 K": 74, "100 K": 73, "200 K": 65, "298 K": 49, "600 K": -33, "1000 K": -196}, "vibrational_entropy_J_per_K_mol_atoms": {"50 K": 1.2, "100 K": 4.4, "200 K": 11.9, "298 K": 18.4, "600 K": 32.8, "1000 K": 44.8}, "isochoric_heat_capacity_J_per_K_mol_atoms": {"50 K": 2.6, "100 K": 7.4, "200 K": 14.3, "298 K": 18.1, "600 K": 22.6, "1000 K": 24.0}, "isochoric_specific_heat_at_298_K_J_per_g_K": 0.617, "mean_on_site_force_constant_N_per_m": {"Ti": 368, "As": 763, "O": 279, "F": 126}, "rms_displacement_along_one_axis_at_298_K_Å": {"Ti": 0.078, "As": 0.074, "O": 0.101, "F": 0.105}, "rms_displacement_along_one_axis_at_0_K_Å": {"Ti": 0.041, "As": 0.036, "O": 0.061, "F": 0.062}, "rms_displacement_by_axis_at_298_K_Å": {"Ti": {"a": 0.072, "b": 0.087, "c": 0.072}, "As": {"a": 0.069, "b": 0.074, "c": 0.07}, "O": {"a": 0.101, "b": 0.095, "c": 0.099}, "F": {"a": 0.115, "b": 0.109, "c": 0.115}}}, "structure": {"cell": {"a": 7.58, "b": 7.289, "c": 7.474, "beta": 119.65}, "sites": [["Ti", "4c", 0.25, 0.25, 0], ["As", "4e", 0, 0.1342, 0.25], ["O", "8f", 0.1156, 0.2702, 0.1589], ["O", "8f", 0.1716, -0.0007, 0.9412], ["F", "4e", 0, 0.6797, 0.25]], "relaxed_in": "r²SCAN", "starting_structure": "a guess, made by putting other elements into another crystal's structure, and relaxing or resizing it with learned potentials"}, "ground_state": {"method": "r²SCAN", "program": "dft", "energy_above_hull_meV_per_atom": 0, "magnetic_order": "none"}, "notes_on_the_results": {"notes": ["For the interpolation, each force constant, apart from the dipoles' part, which is summed by Ewald's method, is shared among its pair's periodic images, with weights that fall as the seventh power of their distance, and the shares are then adjusted to meet Born and Huang's conditions of rotational invariance and zero stress. That leaves the modes at the superlattice's own wavevectors as they were calculated.", "Calculated apart, the lowest mode is 50 cm⁻¹ at q = (0, 2/5, 0), where the interpolation gives 50.", "The zone's boundary is listed only where a wave doubles the cell. The softest mode there has 38% of its kinetic energy on Ti, 32% on O, 20% on As and 10% on F. Ti moves furthest.", "The dispersion's lines are in the reciprocal axes of the conventional cell, and run from Γ up to the wave that doubles the primitive cell. A point with * is interpolated, which is least sure for the lowest branches, and can make a real mode imaginary, or an imaginary one real. At ζ = 0 the longitudinal modes have their shift for that direction."]}, "run_times": {"this_property": ["r²SCAN single point, 28 runs (14 atoms): from 10 s (75 k-points) to 27 s (96 k-points) on 4 vCPUs (AMD EPYC), summing to 9.6 min.", "r²SCAN single point, 92 runs: from 11 s (28 atoms, 48 k-points) to 40 s (70 atoms, 15 k-points) on 16 vCPUs (AMD EPYC), summing to 24 min.", "r²SCAN DFPT permittivity and Born charges with their ground state (14 atoms, 63 k-points, further k-points of its own for the field's response): 15 s on 16 vCPUs (AMD EPYC).", "phonopy, phonon spectrum and thermal properties from given force constants (14 atoms): 5 s on 4 vCPUs (AMD EPYC).", "phonopy, phonon spectrum and thermal properties from given force constants (14 atoms): 55 s on 1 vCPU (Intel Xeon).", "phonopy, phonon density of states from given force constants (14 atoms): 23 s on 1 vCPU (Intel Xeon).", "phonopy, phonon dispersion from given force constants (14 atoms): 1 s on 1 vCPU (Intel Xeon).", "Together these used 7.3 vCPU-hours."]}}